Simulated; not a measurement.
{"formula": "Ba3InRhO6", "space_group": "R-3c", "property": "lattice thermal conductivity", "of": {"temperature_K": 300}, "method": {"name": "the phonons' Boltzmann equation with three-phonon, four-phonon and isotope scattering, and wave-like tunnelling between branches, on forces from r²SCAN", "program": "The DFT code, phono3py 4.13 and FourPhonon 1.3, with our own scripts for the force constants", "known_error": "In our test of r²SCAN near 300 K on 44 crystals that are bonded in three dimensions, it lay typically 13% above single crystals' measured values and 50% above polycrystals', and one in ten was off by a factor of 2."}, "notes": ["The crystal is taken as perfectly ordered, and any mixing of its elements on one kind of site, as in a solid solution, would usually lower the conductivity, and greatly if their masses differ widely.", "The conductivity is a mean over directions, for the perfect lattice as it is at 0 K, whether or not that survives to this temperature.", "The force constants were fitted to the forces in 64 randomly displaced supercells, with Born charges found by perturbation theory with r²SCAN.", "The strongest bonds set the cubic forces' share, which says little of a loosely held atom.", "The carriers' medians are weighted by the heat that each mode carries, and that of the free path needn't be the product of the other two. These medians follow whichever modes still carry the heat, so more scattering can raise them.", "Branches are counted from the lowest at each wavevector.", "The phonons' mesh has 375 wavevectors, and a listed mode's share of the heat is that of all its equivalent wavevectors together. The modes nearest Γ also stand for the longer waves that the mesh misses, so their shares, and those of the lowest frequencies, depend on the mesh.", "Tunnelling between branches is in the conductivity, and is left out of the shares of the heat and of the medians.", "Wavevectors q are in the reciprocal axes of the conventional cell.", "The remaining notes are on the crystal's structure and ground state.", "The gap of an oxide of Zn, Cd, In or tetravalent Sn in r²SCAN is often half the real one."], "values": {"conductivity_W_per_m_K": 5.8, "conductivity_by_axis_W_per_m_K": {"a": 4.7, "b": 4.7, "c": 8.1}, "isotopically_pure_conductivity_W_per_m_K": 5.9, "conductivity_in_100_nm_grains_W_per_m_K": 4.0, "conductivity_by_axis_within_one_100_nm_grain_W_per_m_K": {"a": 3.0, "b": 3.0, "c": 6.1}, "frequency_below_which_heat_is_carried_in_100_nm_grains_cm-1": {"50%": 78, "90%": 197}, "percent_of_heat_by_the_lowest_three_branches_in_100_nm_grains": 48, "lattice_thermal_diffusivity_mm2_per_s": 2.6, "isochoric_heat_capacity_MJ_per_m3_K": 2.23, "heat_carriers": {"median_free_path_nm": 31, "median_speed_km_per_s": 2.6, "median_lifetime_ps": 11, "percent_of_heat_capacity_that_carries_half_the_heat": 1.2}, "frequency_below_which_heat_is_carried_cm-1": {"50%": 59, "90%": 173}, "percent_of_heat_by_frequency_cm-1": {"0 to 25": 11, "25 to 50": 33, "50 to 75": 19, "75 to 100": 8, "100 to 125": 12, "125 to 150": 4, "150 to 175": 5, "175 to 200": 2, "200 to 225": 0, "225 to 250": 2, "over 250": 5}, "percent_of_heat_by_branch": {"1": 18, "2": 23, "3": 21, "4": 2, "5": 2, "6": 0, "7 to 66": 33}, "modes_that_carry_the_most_heat": [{"branch": 3, "at": "q = (1/5, 0, 0)", "equivalent_wavevectors": 6, "frequency_cm-1": 38, "speed_km_per_s": 4.9, "lifetime_ps": 39, "percent_of_heat": 6.5}, {"branch": 2, "at": "q = (1/5, 0, 0)", "equivalent_wavevectors": 6, "frequency_cm-1": 20, "speed_km_per_s": 2.7, "lifetime_ps": 88, "percent_of_heat": 4.4}, {"branch": 3, "at": "q = (0, 0, 1/5)", "equivalent_wavevectors": 2, "frequency_cm-1": 32, "speed_km_per_s": 5.4, "lifetime_ps": 55, "percent_of_heat": 2.8}, {"branch": 2, "at": "q = (1/5, 0, 1/5)", "equivalent_wavevectors": 6, "frequency_cm-1": 29, "speed_km_per_s": 3.0, "lifetime_ps": 54, "percent_of_heat": 2.6}, {"branch": 2, "at": "q = (0, 1/5, 1/5)", "equivalent_wavevectors": 6, "frequency_cm-1": 29, "speed_km_per_s": 3.0, "lifetime_ps": 52, "percent_of_heat": 2.5}, {"branch": 3, "at": "q = (1/5, 0, 1/5)", "equivalent_wavevectors": 6, "frequency_cm-1": 48, "speed_km_per_s": 4.7, "lifetime_ps": 19, "percent_of_heat": 2.4}, {"branch": 3, "at": "q = (0, 1/5, 1/5)", "equivalent_wavevectors": 6, "frequency_cm-1": 46, "speed_km_per_s": 4.6, "lifetime_ps": 20, "percent_of_heat": 2.3}, {"branch": 1, "at": "q = (1/5, 0, 0)", "equivalent_wavevectors": 6, "frequency_cm-1": 19, "speed_km_per_s": 2.5, "lifetime_ps": 56, "percent_of_heat": 2.3}], "heat_capacity_weighted_anharmonic_linewidth_percent_of_frequency": 1.9, "cubic_forces_at_classical_thermal_displacements_percent_of_harmonic": 16, "four_phonon_percent_of_heat_carrying_phonons_scattering": 4, "tunnelling_percent_of_conductivity": 6}, "structure": {"cell": {"a": 10.16, "c": 11.635}, "sites": [["Ba", "18e", 0.3678, 0, 0.25], ["In", "6a", 0, 0, 0.25], ["Rh", "6b", 0, 0, 0], ["O", "36f", 0.018, 0.1647, 0.3843]], "relaxed_in": "r²SCAN", "starting_structure": "a guess, made by putting other elements into another crystal's structure, and relaxing or resizing it with learned potentials"}, "ground_state": {"method": "r²SCAN", "program": "dft", "energy_above_hull_meV_per_atom": 0, "magnetic_order": "none"}, "notes_on_the_results": {"notes": ["The conductivity would be 4% higher without four-phonon scattering, and unchanged in the relaxation-time approximation.", "Our own correction for the longest sound waves, which phono3py's mesh samples poorly, gives 12% of the conductivity.", "The grains' walls are taken to scatter every phonon. The conductivity in grains includes 0.36 W/(m K) of tunnelling, which was calculated again with the walls' scattering added to the modes' widths. The values by axis within one grain include tunnelling.", "Tunnelling isn't calculated again for the mean values without four-phonon scattering and with one isotope of each element, but is held at 0.36 W/(m K).", "By the fitted force constants, the lowest optical mode at Γ is 85 cm⁻¹, with 93% of its kinetic energy on Ba; and the lowest mode of the waves that double the cell, at q = (1/2, 0, 1/2), is 58 cm⁻¹, moving the atoms mostly perpendicular to c, with 66% of its kinetic energy on Ba and 15% on In. A mode can be low because its atoms are heavy, so these shares needn't show which atom is held most loosely.", "A separate calculation of its harmonic spectrum, by frozen waves, found no imaginary mode at its own wavevectors."]}, "run_times": {"this_property": ["Drawing of randomly displaced supercells: 2 s on 4 vCPUs (AMD EPYC).", "r²SCAN single point, 68 runs: from 7 s (66 atoms, 4 k-points) to 35 s (110 atoms, 2×2×2 k-mesh) on 16 vCPUs (AMD EPYC), summing to 19 min.", "r²SCAN DFPT permittivity and Born charges with their ground state (22 atoms, 54 k-points, further k-points of its own for the field's response): 22 s on 16 vCPUs (AMD EPYC).", "phono3py and FourPhonon, phonon Boltzmann transport with three-phonon scattering and randomly sampled four-phonon processes, after a fit of force constants to given forces (22 atoms, 375 three-phonon q-points): 5.9 min on 16 vCPUs (Intel Xeon).", "Together these used 6.7 vCPU-hours."]}}